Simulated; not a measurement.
{"material": "I-42d AgInS₂(110) on F-43m CuBr(110)", "family": "junctions of semiconductors and insulators", "design": {"substrate": "CuBr", "film": "AgInS2", "fit": 1}, "method": "One abrupt interface between two stoichiometric slabs in vacuum, at 0 K, with the film strained to the substrate. Indices are on the axes of each space group's standard setting. Each crystal was relaxed beforehand in r²SCAN+rVV10 in VASP. The learned potential PET-MAD ranked its faces and endings, and with D3 chose the arrangement, and but for magnetic metals and some other magnets set the film's thinning and inner displacements and each slab's far face, which DFT holds as they are. r²SCAN+rVV10 in our DFT code (PAW, 480 eV, dipole correction) relaxed up to 6 Å on each side of the interface, and the same atoms of each slab alone, for up to three pairs of endings. The values are those of the pair with the highest work of separation less the cost of its two cuts, which is the potential's less what the bare slabs gain in DFT. Band edges are those of the unstrained bulk crystals in HSE06, plus any spin–orbit shift from r²SCAN in VASP, lined up by the atoms' potentials in each slab's middle, and followed to the interface along any field there.", "check_against_measurements": {"summary": "The valence offsets were compared with published measurements on 103 pairs, whatever face was measured, and the conduction offsets on 40, many of them derived from measured gaps. They were 0.91 and 0.93 eV off (root mean square). Half of the valence offsets were within 0.38 eV, but 19 missed by over 1 eV, and the worst by 3.9 eV. Sorted afterwards, those with a face that is said to be made neutral by a partly filled plane, or with a warning of a field, did no better than predicting no change, and those with a gap of over 6 eV were about 1.2 eV off. The work and the dipole are unchecked. About a fifth of the library was added after this comparison: most of its magnets, ordered alloys and semimetals, every crystal of over 24 atoms, and those with Pr, Nd or a noble gas.", "properties": {"valence offset": {"bar": "missed, with a mean error in a change of 0.92 eV, against a bar of 0.35 and 1.76 for predicting no change", "least_change_taken_as_resolved": "0.95 eV"}, "conduction offset": {"bar": "missed, with a mean error in a change of 0.70 eV, against a bar of 0.35 and 1.42 for predicting no change", "least_change_taken_as_resolved": "0.95 eV"}}}, "known_limit": "Our DFT code often warns that a k-mesh, which is shifted off Γ, lacks the crystal's symmetry. For 107 bulk crystals with that warning, the HSE06 gaps were within 0.1 eV of VASP's. Its effect on the slabs is untested.", "warnings": ["Nothing tests how far the two crystals would react in time, or whether this interface could be grown. Other faces, endings or oxygen contents can give very different values."], "caution": "Some of these results are doubtful; see the notes after them.", "substrate": {"formula": "CuBr", "space_group": "F-43m", "lattice_lengths_A": [5.624, 5.624, 5.624], "face": "(110)", "cells_in_the_ending": 1, "outer_planes_before_relaxing": "CuBr, CuBr at 2.0 Å", "on_the_relaxed_bare_face": "each element's outermost atom lies at a depth of 0.0 Å for Br and 1.3 Å for Cu", "hse06_gap_eV": 2.19, "r2scan_rvv10_gap_without_spin_orbit_coupling_eV": 0.88, "spin_orbit_coupling_included": true, "bare_ionisation_energy_eV": 5.91, "bare_electron_affinity_eV": 3.72}, "film": {"formula": "AgInS2", "space_group": "I-42d", "lattice_lengths_A": [5.877, 5.877, 11.228], "face": "(110)", "cells_in_the_ending": 1, "outer_planes_before_relaxing": "AgInS₂, AgInS₂ at 2.1 Å", "on_the_relaxed_bare_face": "each element's outermost atom lies at a depth of 0.0 Å for S, 1.0 Å for In and 1.2 Å for Ag", "note": "The lattice lengths are the unstrained crystal's, and the bare levels the strained film's.", "hse06_gap_eV": 1.45, "r2scan_rvv10_gap_without_spin_orbit_coupling_eV": 0.78, "spin_orbit_coupling_included": true, "bare_ionisation_energy_eV": 6.37, "bare_electron_affinity_eV": 4.91}, "fit": "1 cell of AgInS₂(110) on 2 of CuBr(110), with [1-11] along [1-1-2], in 44.7 Å² and 92 atoms; the film is strained by +0.2% and −4.3% in the plane and +2.0% along its normal", "values": {"valence_offset_eV": -0.5, "conduction_offset_eV": -1.24, "work_of_separation_J_per_m2": 0.74, "shortest_distance_across_A": 2.18, "interface_dipole_eV": -0.05, "alignment": "staggered (type II), with the lower conduction edge in AgInS₂ and the higher valence edge in CuBr"}, "standard_errors": {"valence_offset_eV": 0.2, "conduction_offset_eV": 0.2, "interface_dipole_eV": 0.2}, "definitions": {"valence_offset_eV": "The film's valence edge less the substrate's.", "conduction_offset_eV": "The film's conduction edge less the substrate's.", "work_of_separation_J_per_m2": "The energy to part the interface into two relaxed slabs, with the film still strained.", "shortest_distance_across_A": "The shortest distance between an atom of the substrate and one of the film.", "interface_dipole_eV": "How far joining raises the film's levels against the substrate's, from where a common vacuum level puts them.", "standard_errors": "Rough allowances for tied endings, a field in a slab, charge in r²SCAN's bands or a semimetal's gap on the k-mesh. They aren't statistical, and leave out the method's own error."}, "search": ["the learned potential PET-MAD, with D3's dispersion, relaxed 32 placings, and has a work of separation of 0.74 J/m² for this one", "CuBr ends, before relaxing and in one cell of its face, in CuBr, CuBr at 2.0 Å", "AgInS₂ ends, before relaxing and in one cell of its face, in AgInS₂, AgInS₂ at 2.1 Å"], "other_endings": [], "bonding": "shortest distance across 2.18 Å (S–Cu, the film's atom first); contacts within 1.17 times their covalent radii and 0.7 Å of both atoms' shortest: S–Cu 4.5 per nm² at 2.18–2.19 Å, In–Br 2.2 per nm² at 2.71 Å, Ag–Br 2.2 per nm² at 2.93 Å", "structure": {"cell_A": [[3.976, 5.624, 0.0], [-3.976, 5.624, 0.0], [0.0, 0.0, 60.48]], "symbols": "Cu Br Cu Br Cu Br Cu Br Cu Br Cu Br Cu Br Cu Br Cu Br Cu Br Cu Br Cu Br Cu Br Cu Br Cu Br Cu Br Cu Br Cu Br Cu Br Cu Br Cu Br Cu Br Cu Br Cu Br S Ag In S S Ag In S S Ag In S S Ag In S S Ag In S S Ag In S S Ag In S S Ag In S S Ag In S S Ag In S S Ag In S", "substrate_atoms": 48, "positions_from_the_learned_potential_A": [[2.01, 3.3, 8.67], [0.02, 3.85, 7.4], [0.02, 10.64, 9.45], [-1.97, 6.63, 9.55], [-1.98, 8.31, 11.23], [0.01, 4.04, 11.65], [0.0, 0.0, 13.48], [-1.99, 7.03, 13.48], [-1.99, 8.44, 15.47], [-0.0, 4.22, 15.47], [0.0, 0.0, 17.46], [-1.99, 7.03, 17.46], [-1.99, 8.44, 19.45], [0.0, 4.22, 19.45], [0.0, 0.0, 21.44], [-1.99, 7.03, 21.44], [1.99, 2.81, 23.42], [-0.0, 4.22, 23.42], [-0.02, 11.21, 25.45], [-2.02, 7.02, 25.41], [1.96, 2.8, 27.42], [-0.03, 4.19, 27.31], [3.8, 5.44, 29.61], [-2.02, 6.86, 29.31], [-1.96, 3.3, 8.67], [0.02, 9.47, 7.4], [0.02, 5.02, 9.45], [2.0, 6.63, 9.55], [1.99, 8.31, 11.23], [0.01, 9.66, 11.65], [0.0, 5.62, 13.48], [1.99, 7.03, 13.48], [1.99, 8.44, 15.47], [0.0, 9.84, 15.47], [0.0, 5.62, 17.46], [1.99, 7.03, 17.46], [1.99, 8.44, 19.45], [0.0, 9.84, 19.45], [0.0, 5.62, 21.44], [1.99, 7.03, 21.44], [-1.99, 2.81, 23.42], [0.0, 9.84, 23.42], [-0.01, 5.65, 25.4], [1.99, 7.02, 25.39], [1.96, 8.41, 27.4], [-0.03, 9.82, 27.44], [0.12, 5.46, 29.43], [1.96, 6.99, 29.33], [-0.16, 3.98, 53.08], [1.66, 2.84, 51.94], [-2.05, 3.02, 52.05], [-0.19, 9.73, 52.55], [1.68, 6.79, 50.48], [-0.17, 4.97, 50.77], [3.71, 5.41, 50.47], [-2.12, 6.65, 50.31], [-0.2, 9.63, 48.43], [1.82, 8.1, 48.3], [-2.14, 8.13, 48.34], [-0.13, 4.0, 48.36], [-2.14, 6.78, 46.29], [-0.17, 10.86, 46.24], [-0.18, 5.3, 46.24], [1.79, 6.77, 46.18], [-0.19, 3.95, 44.17], [-2.16, 8.04, 44.11], [1.81, 8.11, 44.12], [-0.16, 9.59, 44.07], [1.83, 6.78, 42.05], [-0.17, 5.23, 42.01], [-0.18, 10.92, 42.0], [-2.18, 6.77, 41.94], [-0.19, 9.58, 39.93], [1.82, 8.04, 39.87], [-2.17, 8.11, 39.88], [-0.16, 3.97, 39.83], [-2.14, 6.78, 37.81], [-0.17, 10.86, 37.77], [-0.18, 5.3, 37.76], [1.79, 6.77, 37.7], [-0.18, 3.94, 35.7], [-2.09, 8.09, 35.68], [1.81, 8.12, 35.66], [-0.1, 9.66, 35.53], [1.77, 6.68, 33.65], [-0.26, 5.02, 33.46], [-0.07, 11.07, 33.51], [-2.06, 6.88, 33.45], [-0.07, 9.75, 31.38], [1.99, 8.38, 31.93], [1.82, 2.8, 31.55], [-0.12, 4.15, 31.15]], "relaxed_positions_A": [[2.01, 3.3, 8.67], [0.02, 3.85, 7.4], [0.02, 10.64, 9.45], [-1.97, 6.63, 9.55], [-1.98, 8.31, 11.23], [0.01, 4.04, 11.65], [0.0, 0.0, 13.48], [-1.99, 7.03, 13.48], [-1.99, 8.44, 15.47], [0.0, 4.22, 15.47], [0.0, 0.0, 17.46], [-1.99, 7.03, 17.46], [-1.99, 8.44, 19.45], [0.0, 4.22, 19.45], [0.0, 0.0, 21.44], [-1.99, 7.03, 21.44], [1.99, 2.81, 23.42], [0.0, 4.22, 23.42], [-0.02, 11.21, 25.44], [-2.01, 7.02, 25.41], [1.96, 2.8, 27.41], [-0.02, 4.19, 27.32], [3.79, 5.41, 29.63], [-2.02, 6.86, 29.32], [-1.96, 3.3, 8.67], [0.02, 9.47, 7.4], [0.02, 5.02, 9.45], [2.0, 6.63, 9.55], [1.99, 8.31, 11.23], [0.01, 9.66, 11.65], [0.0, 5.62, 13.48], [1.99, 7.03, 13.48], [1.99, 8.44, 15.47], [0.0, 9.84, 15.47], [0.0, 5.62, 17.46], [1.99, 7.03, 17.46], [1.99, 8.44, 19.45], [0.0, 9.84, 19.45], [0.0, 5.62, 21.44], [1.99, 7.03, 21.44], [-1.99, 2.81, 23.42], [0.0, 9.84, 23.42], [-0.01, 5.65, 25.38], [1.99, 7.02, 25.39], [1.96, 8.42, 27.38], [-0.03, 9.82, 27.45], [0.13, 5.45, 29.44], [1.97, 6.99, 29.32], [-0.16, 4.01, 53.09], [1.67, 2.86, 51.95], [-2.05, 3.05, 52.07], [-0.19, 9.76, 52.57], [1.68, 6.82, 50.49], [-0.17, 4.99, 50.78], [3.71, 5.43, 50.49], [-2.12, 6.67, 50.32], [-0.2, 9.65, 48.44], [1.83, 8.13, 48.31], [-2.14, 8.16, 48.35], [-0.12, 4.03, 48.38], [-2.14, 6.8, 46.3], [-0.17, 10.88, 46.26], [-0.18, 5.33, 46.25], [1.79, 6.79, 46.2], [-0.19, 3.98, 44.19], [-2.16, 8.07, 44.12], [1.81, 8.14, 44.13], [-0.15, 9.62, 44.08], [1.83, 6.8, 42.06], [-0.17, 5.26, 42.02], [-0.18, 10.95, 42.01], [-2.18, 6.79, 41.96], [-0.19, 9.6, 39.95], [1.82, 8.07, 39.88], [-2.17, 8.14, 39.89], [-0.15, 3.99, 39.84], [-2.14, 6.8, 37.82], [-0.17, 10.88, 37.78], [-0.18, 5.33, 37.77], [1.79, 6.79, 37.72], [-0.17, 3.97, 35.72], [-2.08, 8.1, 35.67], [1.82, 8.14, 35.66], [-0.1, 9.67, 35.56], [1.77, 6.7, 33.67], [-0.25, 5.04, 33.46], [-0.09, 11.07, 33.51], [-2.07, 6.88, 33.47], [-0.07, 9.75, 31.4], [2.0, 8.36, 31.91], [1.82, 2.79, 31.54], [-0.11, 4.15, 31.17]], "largest_force_eV_per_A": 0.023}, "notes_on_the_results": {"warnings": ["In r²SCAN's narrower gaps the two crystals' bands overlap, so charge that passes between them may make the offsets too small.", "Alone, the slab of CuBr has rearranged, moving an atom of Cu by 1.2 Å. Its bare levels are that slab's, and the work is measured against it."]}, "run_times": ["structure search with the learned potential PET-MAD and D3 (92 atoms): 218 s on 16 vCPUs (AMD EPYC).", "r²SCAN+rVV10 potentials and edges of a bulk crystal in our DFT code, 2 runs (2 to 8 atoms): 6 to 7 s each on 16 vCPUs (AMD EPYC).", "HSE06 band edges of a bulk crystal in our DFT code, 2 runs (2 to 8 atoms): 6 to 20 s each on 16 vCPUs (AMD EPYC).", "r²SCAN+rVV10 relaxation of a slab in our DFT code, 3 runs (44 to 92 atoms): 31 to 256 s each on 16 vCPUs (AMD EPYC).", "r²SCAN+rVV10 single point of a slab in our DFT code, 3 runs (44 to 92 atoms): 23 to 189 s each on 16 vCPUs (AMD EPYC, Intel Xeon)."]}